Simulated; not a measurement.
{"formula": "TlRaIO6", "space_group": "P312", "property": "phonon spectrum", "method": {"name": "harmonic phonons by finite displacements in r²SCAN", "program": "The DFT code for the forces and phonopy 4.13 for the dynamical matrices, with our own scripts for the force constants, their interpolation and the sums", "known_error": "In our tests of r²SCAN on insulators without moments, the highest optical frequency at Γ, without any longitudinal shift, was typically 1.3% from the measured one (91 crystals) and the entropy at 298 K 1.2% (62), with nine in ten within about 6 and 4%, but one soft polar mode was 30% too low. Those tests had phonopy's usual interpolation, and not this one, which hasn't been tested against measurement. It's least sure for the softest sound waves, which it can make too stiff or too soft, and so for the displacements, above all in layers, chains or molecules."}, "notes": ["The force constants are from frozen waves at 4 distinct wavevectors, on a superlattice that is at least 11 Å across.", "The LO–TO splitting is from Born charges and ε∞ found by perturbation theory with r²SCAN.", "The optical frequencies at Γ are without the shift of the longitudinal modes.", "The sums over the modes are given whether or not the crystal survives to each temperature, and leave out anharmonicity and thermal expansion.", "An instability between the calculated wavevectors could be missed, as could a weak one to a uniform strain.", "The Debye temperature is that of a Debye spectrum with the same mean frequency, and can lie far from the usual one, which rests on the sound waves.", "The vibrations are calculated without spin–orbit coupling, which can shift them with such heavy atoms.", "The remaining notes are on the crystal's structure and ground state.", "Nearly all the compounds of Ra from which the hull is built are copies of like elements' compounds, so a missing competing phase is likelier than usual.", "The gap in r²SCAN is typically 20 to 30% too narrow, by our tests."], "values": {"has_imaginary_modes": false, "highest_frequency_cm-1": 691, "optical_frequencies_at_gamma_cm-1": [62, 75, 75, 86, 128, 128, 205, 205, 210, 282, 296, 296, 398, 398, 472, 478, 478, 534, 569, 569, 619, 628, 628, 684], "highest_longitudinal_frequency_at_gamma_cm-1": 691, "frequencies_at_zone_boundary_cm-1": {"L": [17, 40, 62, 73, 73, 83, 122, 150, 150, 173, 180, 206, 256, 319, 323, 407, 414, 470, 486, 506, 550, 574, 606, 612, 639, 654, 684], "M": [29, 37, 65, 66, 70, 79, 127, 147, 155, 169, 183, 208, 258, 315, 323, 415, 416, 461, 478, 516, 551, 585, 594, 607, 625, 679, 685], "A": [47, 47, 61, 61, 64, 87, 107, 128, 128, 204, 204, 219, 273, 296, 296, 396, 396, 479, 479, 504, 533, 580, 580, 621, 621, 679, 683]}, "dispersion_cm-1": {"(ζ, 0, 0)": {"ζ = 0": [0, 0, 0, 62, 75, 83, 86, 128, 143, 205, 210, 228, 282, 296, 307, 398, 407, 472, 478, 534, 541, 569, 577, 619, 628, 684, 691], "ζ = 1/4*": [23, 40, 52, 66, 72, 84, 90, 139, 146, 192, 208, 211, 270, 306, 315, 406, 411, 465, 479, 522, 549, 576, 585, 613, 627, 683, 687], "ζ = 1/2": [29, 37, 65, 66, 70, 79, 127, 147, 155, 169, 183, 208, 258, 315, 323, 415, 416, 461, 478, 516, 551, 585, 594, 607, 625, 679, 685]}, "(ζ, ζ, 0)": {"ζ = 0": [0, 0, 0, 62, 75, 83, 86, 128, 143, 205, 210, 228, 282, 296, 307, 398, 407, 472, 478, 534, 541, 569, 577, 619, 628, 684, 691], "ζ = 1/3*": [40, 49, 63, 69, 71, 80, 132, 140, 149, 175, 191, 199, 257, 313, 326, 417, 420, 462, 474, 514, 551, 591, 595, 600, 644, 664, 684], "ζ = 1/2": [29, 37, 65, 66, 70, 79, 127, 147, 155, 169, 183, 208, 258, 315, 323, 415, 416, 461, 478, 516, 551, 585, 594, 607, 625, 679, 685]}, "(0, 0, ζ)": {"ζ = 0": [0, 0, 0, 73, 75, 75, 112, 128, 128, 205, 205, 218, 282, 296, 296, 398, 398, 478, 478, 501, 534, 569, 569, 628, 628, 678, 684], "ζ = 1/4*": [27, 30, 46, 69, 72, 77, 112, 126, 130, 204, 205, 218, 278, 294, 298, 396, 398, 477, 479, 502, 534, 573, 575, 624, 625, 678, 684], "ζ = 1/2": [47, 47, 61, 61, 64, 87, 107, 128, 128, 204, 204, 219, 273, 296, 296, 396, 396, 479, 479, 504, 533, 580, 580, 621, 621, 679, 683]}}, "density_of_states": {"bin_width_cm-1": 40, "percent_of_modes": [4, 16, 5, 9, 6, 5, 4, 5, 2, 0, 7, 6, 5, 4, 7, 7, 4, 4]}, "mean_frequency_cm-1": 327, "mean_frequency_by_element_cm-1": {"Tl": 112, "Ra": 69, "I": 259, "O": 417}, "debye_temperature_of_the_mean_frequency_K": 627, "widest_gap_cm-1": 65, "branch_groups": [{"branches": 9, "range_cm-1": [0, 155], "kinetic_energy_percent": {"Ra": 33, "O": 29, "Tl": 27, "I": 12}}, {"branches": 3, "range_cm-1": [169, 228], "kinetic_energy_percent": {"O": 52, "I": 30, "Tl": 16}}, {"branches": 1, "range_cm-1": [255, 282], "kinetic_energy_percent": {"O": 98}}, {"branches": 2, "range_cm-1": [295, 330], "kinetic_energy_percent": {"O": 92}}, {"branches": 2, "range_cm-1": [395, 420], "kinetic_energy_percent": {"O": 87, "I": 12}}, {"branches": 4, "range_cm-1": [461, 553], "kinetic_energy_percent": {"O": 92}}, {"branches": 6, "range_cm-1": [569, 691], "kinetic_energy_percent": {"O": 93}}], "zero_point_energy_meV_per_atom": 60.8, "vibrational_free_energy_meV_per_atom": {"50 K": 60, "100 K": 57, "200 K": 42, "298 K": 20, "600 K": -84, "1000 K": -278}, "vibrational_entropy_J_per_K_mol_atoms": {"50 K": 3.9, "100 K": 9.2, "200 K": 18.1, "298 K": 25.1, "600 K": 40.3, "1000 K": 52.5}, "isochoric_heat_capacity_J_per_K_mol_atoms": {"50 K": 5.6, "100 K": 9.9, "200 K": 15.9, "298 K": 19.5, "600 K": 23.2, "1000 K": 24.3}, "isochoric_specific_heat_at_298_K_J_per_g_K": 0.268, "mean_on_site_force_constant_N_per_m": {"Tl": 235, "Ra": 79, "I": 791, "O": 199}, "rms_displacement_along_one_axis_at_298_K_Å": {"Tl": 0.1, "Ra": 0.104, "I": 0.087, "O": 0.125}, "rms_displacement_along_one_axis_at_0_K_Å": {"Tl": 0.034, "Ra": 0.035, "I": 0.033, "O": 0.063}, "rms_displacement_by_axis_at_298_K_Å": {"Tl": {"c": 0.126, "perpendicular to c": 0.085}, "Ra": {"c": 0.086, "perpendicular to c": 0.111}, "I": {"c": 0.102, "perpendicular to c": 0.079}, "O": {"c": 0.131, "perpendicular to c": 0.122}}}, "structure": {"cell": {"a": 5.593, "c": 5.794}, "sites": [["Tl", "1a", 0, 0, 0], ["Ra", "1d", "1/3", "2/3", 0.5], ["I", "1e", "2/3", "1/3", 0], ["O", "6l", 0.3819, 0.0691, 0.8091]], "relaxed_in": "r²SCAN", "starting_structure": "a guess, made by putting other elements into another crystal's structure, with its cell estimated from like compounds, by learned potentials and a fit to DFT's volumes"}, "ground_state": {"method": "r²SCAN", "program": "dft", "energy_above_hull_meV_per_atom": 0, "magnetic_order": "none"}, "notes_on_the_results": {"notes": ["For the interpolation, each force constant, apart from the dipoles' part, which is summed by Ewald's method, is shared among its pair's periodic images, with weights that fall as the seventh power of their distance, and the shares are then adjusted to meet Born and Huang's conditions of rotational invariance and zero stress. That leaves the modes at the superlattice's own wavevectors as they were calculated.", "The zone's boundary is listed only where a wave doubles the cell. The softest mode there has 47% of its kinetic energy on Ra, 26% on Tl and 17% on O, and moves the atoms mostly perpendicular to c. O moves furthest.", "The dispersion's lines are in the reciprocal axes of the conventional cell, and run from Γ up to the wave that doubles the primitive cell. A point with * is interpolated, which is least sure for the lowest branches, and can make a real mode imaginary, or an imaginary one real. At ζ = 0 the longitudinal modes have their shift for that direction."]}, "run_times": {"this_property": ["r²SCAN single point, 13 runs (9 atoms, 192 k-points): 23 s to 1.9 min each on 4 vCPUs (Intel Xeon), summing to 21 min.", "r²SCAN single point, 34 runs (18 atoms, 96 k-points): 25 s to 2.0 min each on 16 vCPUs (Intel Xeon), summing to 27 min.", "r²SCAN DFPT permittivity and Born charges with their ground state (9 atoms, 5×5×5 k-mesh, 6×6×6 k-mesh for the field's response in a reduced basis, 8×8×8 k-mesh for the sum of the electric susceptibility): 2.0 min on 16 vCPUs (Intel Xeon).", "phonopy, phonon spectrum and thermal properties from given force constants (9 atoms): 3 s on 4 vCPUs (Intel Xeon).", "phonopy, phonon spectrum and thermal properties from given force constants (9 atoms): 15 s on 1 vCPU (Intel Xeon).", "phonopy, phonon density of states from given force constants (9 atoms): 6 s on 1 vCPU (Intel Xeon).", "phonopy, phonon dispersion from given force constants (9 atoms): 1 s on 1 vCPU (Intel Xeon).", "Together these used 9.0 vCPU-hours."]}}